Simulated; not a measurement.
{"formula": "CaPd5P", "space_group": "P4/mmm", "property": "orbital make-up of the electronic states", "method": {"name": "r²SCAN, with Löwdin's projections of the states", "program": "our DFT code", "known_error": "In our tests on 61 crystals, our DFT code and VASP agreed within 0.05 eV on a centre and 1 point on a share nine times in ten, but another choice of orbitals often changes a share by 10 to 60% of itself, and typically moves a centre by 0.1 eV, or by 0.3 for an early metal's d and 0.7 for a metal's p."}, "notes": ["Our DFT code projects the states on free atoms' orbitals, made orthogonal by Löwdin's method, and our own script averages over energy, so counts and shares are approximate.", "A shell's centre is the mean energy of the middle 80% of its filled states, over all its element's atoms, and its marks are the means around their 10% and 90% points. Its count includes its share of the bonds, so a formally empty shell has one too.", "Energies are from the Fermi level, and states are counted down to −12 eV, or −17 for P 3p. A shell may have gaps between its marks, so its centre is a mean and needn't be a level. Weight in a distant band can pull a mark far out, and the centre too.", "Densities of states are of both spins, and are converged to about 5%, except beside narrow peaks and in dips. Those at the Fermi level are averaged over about 0.1 eV, so beside a steep edge they take in its tail.", "The empty d shell of Ca is projected on for the shares, and not for the counts.", "The d shell of Ca is wide enough to take in part of the neighbours' states, so its weight at the Fermi level can be too high."], "caution": "Some of these results are doubtful; see the notes after them.", "structure": {"cell": {"a": 3.972, "c": 7.143}, "sites": [["Ca", "1a", 0, 0, 0], ["Pd", "1c", 0.5, 0.5, 0], ["Pd", "4i", 0, 0.5, 0.3054], ["P", "1d", 0.5, 0.5, 0.5]], "relaxed_in": "r²SCAN", "starting_structure": "a guess, made by putting other elements into another crystal's structure, and relaxing or resizing it with learned potentials"}, "values": {"filled_shells": {"Pd 4d": {"electrons_per_atom": 9.3, "centre_eV": -2.95, "lower_mark_eV": -4.8, "upper_mark_eV": -1.4}, "P 3p": {"electrons_per_atom": 3.5, "centre_eV": -5.32, "lower_mark_eV": -6.6, "upper_mark_eV": -1.3}}, "states_at_the_fermi_level_per_eV_per_atom": 0.22, "mean_states_per_eV_per_atom_in_ranges_from_the_fermi_level": {"−1.5 to 0 eV": 0.6, "−0.3 to 0 eV": 0.21, "0 to 0.3 eV": 0.23, "0 to 1.5 eV": 0.27}, "shares_at_the_fermi_level_percent": {"Pd 4d": 36, "P 3p": 16, "Ca 3d": 7, "the rest": 40}, "states_at_the_fermi_level_per_eV_per_atom_of_its_element": {"Ca 3d": 0.12, "Pd 4d": 0.11, "P 3p": 0.25}}, "ground_state": {"method": "r²SCAN", "program": "our DFT code", "energy_above_hull_meV_per_atom": 51, "magnetic_order": "none"}, "notes_on_the_results": {"notes": ["Within 1.5 eV of the Fermi level the density of states, per eV and atom and averaged over about 0.1 eV, is highest (1.16) at −1.10 eV. Within 1.5 eV of the Fermi level it is lowest (0.17) at +1.45 eV.", "The rest of the states lies in shells that aren't named, such as most elements' outer s, or in no orbital, as between the atoms. At the Fermi level it is so large that the named shells are a poor description. Most metals' empty p shells aren't projected on, so their neighbours' counts and shares take in part of that weight."]}, "run_times": {"this_property": ["Our DFT code, r²SCAN single point with density of states, 2 runs (7 atoms, 405 k-points, 2,601-point k-mesh for the density of states): 34 s each on 4 vCPUs (AMD EPYC).", "Of these, the runs added for the analysis of the shells (methods run: r²SCAN) used 2.3 vCPU-minutes.", "Of these, the runs added for the analysis of the Fermi level (methods run: r²SCAN) used 2.3 vCPU-minutes.", "A calculation may also rest on runs that weren't added for it."]}}